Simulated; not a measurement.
{"solid": "MoP2", "about": "A crystal that was tested as a rival to conductors in their atomic layer deposition. It may be unstable, or no solid at these temperatures. It was relaxed from a database's structure, with no shaking. No other forms were searched, so this needn't be the lowest or the usual one.", "method": "Plane-wave PAW DFT, with no Hubbard U or spin–orbit coupling. rev-vdW-DF2 made the structures, and the other functionals are single points on those. Each energy had a search for lower electronic states, and is extrapolated to no smearing. optB88-vdW is close kin to rev-vdW-DF2, so their agreement shows little, and RPBE has no dispersion, which leaves layered and molecular crystals strained or unbound. Every functional's thermal terms come from rev-vdW-DF2's harmonic phonons (by phonopy), at a fixed volume, with no electronic, magnetic or configurational entropy. Melting, sublimation and other changes of phase are ignored.", "lab_check": "This sort of solid hasn't been checked against measurements here.", "formation_in_eV_an_atom": {"from": "solid Mo and black phosphorus", "static_energy": {"rev-vdW-DF2": -0.556, "r²SCAN+rVV10": -0.581, "optB88-vdW": -0.512, "RPBE": -0.52}, "agreement_on_that": "The methods agree on the sign, and range over 0.07 eV an atom, or 13% of their mean.", "enthalpy_at_298_K": {"rev-vdW-DF2": -0.553, "r²SCAN+rVV10": -0.578, "optB88-vdW": -0.509, "RPBE": -0.517}, "free_energy_at_200_°C": {"rev-vdW-DF2": -0.527, "r²SCAN+rVV10": -0.552, "optB88-vdW": -0.483, "RPBE": -0.491}, "free_energy_at_300_°C": {"rev-vdW-DF2": -0.521, "r²SCAN+rVV10": -0.546, "optB88-vdW": -0.477, "RPBE": -0.485}, "free_energy_at_400_°C": {"rev-vdW-DF2": -0.516, "r²SCAN+rVV10": -0.54, "optB88-vdW": -0.471, "RPBE": -0.479}}, "in_rev-vdW-DF2": {"space_group": "Cmc2_1 (36)", "volume_in_Å³_an_atom": 14.77, "shortest_distances_in_Å": {"Mo–Mo": 3.158, "Mo–P": 2.486, "P–P": 2.173}, "structure": {"cell": {"a_Å": 3.158, "b_Å": 5.005, "c_Å": 5.827, "alpha": 90.0, "beta": 74.279, "gamma": 90.0}, "fractional_positions": "Mo 0.5933 0.4984 0.8134; Mo 0.4067 0.9984 0.1866; P 0.9305 0.3797 0.1390; P 0.0695 0.8797 0.8610; P 0.2019 0.1968 0.5963; P 0.7981 0.6968 0.4037"}, "phonons": {"atoms_in_the_supercell": 36, "highest_in_cm⁻¹_with_no_LO–TO_splitting": 520, "zero_point_energy_in_eV_an_atom": 0.055, "entropy_at_298_K_in_J/K_a_mole_of_formula_units": 60.0}}, "run_times": ["rev-vdW-DF2 relaxation of a crystal (6 atoms): 14 s on 16 vCPUs (AMD EPYC).", "rev-vdW-DF2 single point, with a search for lower electronic states (6 atoms): 34 s on 16 vCPUs (AMD EPYC).", "r²SCAN+rVV10 single point, with a search for lower electronic states (6 atoms): 37 s on 16 vCPUs (AMD EPYC).", "optB88-vdW single point, with a search for lower electronic states (6 atoms): 25 s on 16 vCPUs (AMD EPYC).", "RPBE single point, with a search for lower electronic states (6 atoms): 18 s on 16 vCPUs (AMD EPYC).", "rev-vdW-DF2 forces for phonopy's finite displacements, in the DFT code (36 atoms): 66 s on 16 vCPUs (AMD EPYC)."]}